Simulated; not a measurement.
{"material": "P2₁/c XeF₄(11-1) on P2/c MgWO₄(11-1)", "family": "junctions of semiconductors and insulators", "design": {"substrate": "MgWO4", "film": "XeF4", "fit": 1}, "method": "One abrupt interface between two stoichiometric slabs in vacuum, at 0 K, with the film strained to the substrate. Indices are on the axes of each space group's standard setting. Each crystal was relaxed beforehand in r²SCAN+rVV10 in VASP. The learned potential PET-MAD ranked its faces and endings, and with D3 chose the arrangement, and but for magnetic metals and some other magnets set the film's thinning and inner displacements and each slab's far face, which DFT holds as they are. r²SCAN+rVV10 in our DFT code (PAW, 480 eV, dipole correction) relaxed up to 6 Å on each side of the interface, and the same atoms of each slab alone, for up to three pairs of endings. The values are those of the pair with the highest work of separation less the cost of its two cuts, which is the potential's less what the bare slabs gain in DFT. Band edges are those of the unstrained bulk crystals in HSE06, plus any spin–orbit shift from r²SCAN in VASP, lined up by the atoms' potentials in each slab's middle, and followed to the interface along any field there.", "check_against_measurements": {"summary": "The valence offsets were compared with published measurements on 103 pairs, whatever face was measured, and the conduction offsets on 40, many of them derived from measured gaps. They were 0.91 and 0.93 eV off (root mean square). Half of the valence offsets were within 0.38 eV, but 19 missed by over 1 eV, and the worst by 3.9 eV. Sorted afterwards, those with a face that is said to be made neutral by a partly filled plane, or with a warning of a field, did no better than predicting no change, and those with a gap of over 6 eV were about 1.2 eV off. The work and the dipole are unchecked. About a fifth of the library was added after this comparison: most of its magnets, ordered alloys and semimetals, every crystal of over 24 atoms, and those with Pr, Nd or a noble gas.", "properties": {"valence offset": {"bar": "missed, with a mean error in a change of 0.92 eV, against a bar of 0.35 and 1.76 for predicting no change", "least_change_taken_as_resolved": "0.95 eV"}, "conduction offset": {"bar": "missed, with a mean error in a change of 0.70 eV, against a bar of 0.35 and 1.42 for predicting no change", "least_change_taken_as_resolved": "0.95 eV"}}}, "warnings": ["Nothing tests how far the two crystals would react in time, or whether this interface could be grown. Other faces, endings or oxygen contents can give very different values."], "substrate": {"formula": "MgWO4", "space_group": "P2/c", "lattice_lengths_A": [4.658, 5.651, 4.908], "face": "(11-1)", "cells_in_the_ending": 1, "outer_planes_before_relaxing": "O₂, O at 0.4 Å, MgWO₂ at 1.0 Å, MgW at 1.3 Å", "on_the_relaxed_bare_face": "each element's outermost atom lies at a depth of 0.0 Å for O, 0.8 Å for Mg and 1.0 Å for W", "hse06_gap_eV": 4.81, "r2scan_rvv10_gap_without_spin_orbit_coupling_eV": 3.78, "spin_orbit_coupling_included": true, "bare_ionisation_energy_eV": 8.71, "bare_electron_affinity_eV": 3.89}, "film": {"formula": "XeF4", "space_group": "P2_1/c", "lattice_lengths_A": [4.811, 5.646, 6.76], "face": "(11-1)", "cells_in_the_ending": 1, "outer_planes_before_relaxing": "F, F₂ at 0.7 Å, F at 1.1 Å, Xe₂ at 1.6 Å", "on_the_relaxed_bare_face": "each element's outermost atom lies at a depth of 0.0 Å for F and 1.6 Å for Xe", "note": "The lattice lengths are the unstrained crystal's, and the bare levels the strained film's.", "hse06_gap_eV": 4.65, "r2scan_rvv10_gap_without_spin_orbit_coupling_eV": 3.49, "spin_orbit_coupling_included": true, "bare_ionisation_energy_eV": 9.51, "bare_electron_affinity_eV": 4.87}, "fit": "2 cells of XeF₄(11-1) on 2 of MgWO₄(11-1), with [1-10] along [011], in 88.8 Å² and 268 atoms; the film is strained by +4.5% and +0.3% in the plane and −1.8% along its normal", "values": {"valence_offset_eV": -1.48, "conduction_offset_eV": -1.64, "work_of_separation_J_per_m2": 0.42, "shortest_distance_across_A": 2.08, "interface_dipole_eV": -0.67, "alignment": "staggered (type II), with the lower conduction edge in XeF₄ and the higher valence edge in MgWO₄"}, "standard_errors": {}, "definitions": {"valence_offset_eV": "The film's valence edge less the substrate's.", "conduction_offset_eV": "The film's conduction edge less the substrate's.", "work_of_separation_J_per_m2": "The energy to part the interface into two relaxed slabs, with the film still strained.", "shortest_distance_across_A": "The shortest distance between an atom of the substrate and one of the film.", "interface_dipole_eV": "How far joining raises the film's levels against the substrate's, from where a common vacuum level puts them."}, "search": ["the learned potential PET-MAD, with D3's dispersion, relaxed 32 placings, and has a work of separation of 0.59 J/m² for this one", "MgWO₄ ends, before relaxing and in one cell of its face, in O₂, O at 0.4 Å, MgWO₂ at 1.0 Å, MgW at 1.3 Å", "XeF₄ ends, before relaxing and in one cell of its face, in F, F₂ at 0.7 Å, F at 1.1 Å, Xe₂ at 1.6 Å"], "other_endings": [], "bonding": "shortest distance across 2.08 Å (F–Mg, the film's atom first); contacts within 1.17 times their covalent radii and 0.7 Å of both atoms' shortest: F–Mg 3.4 per nm² at 2.08–2.31 Å", "structure": {"cell_A": [[-3.547, 6.591, 0.0], [-9.933, -6.591, 0.0], [0.0, 0.0, 51.84]], "symbols": "O O O Mg W O O W Mg O O O O O O Mg W O O W Mg O O O O O O Mg W O O W Mg O O O O O O Mg W O O W Mg O O O O O O Mg W O O W Mg O O O O O O Mg W O O W Mg O O O O O O Mg W O O W Mg O O O O O O Mg W O O W Mg O O O O O O Mg W O O W Mg O O O O O O Mg W O O W Mg O O O O O O Mg W O O W Mg O O O O O O Mg W O O W Mg O O O O O O Mg W O O W Mg O O O O O O Mg W O O W Mg O O O F F F F Xe Xe F F F F F F F F Xe Xe F F F F F F F F Xe Xe F F F F F F F F Xe Xe F F F F F F F F Xe Xe F F F F F F F F Xe Xe F F F F F F F F Xe Xe F F F F F F F F Xe Xe F F F F F F F F Xe Xe F F F F F F F F Xe Xe F F F F", "substrate_atoms": 168, "positions_from_the_learned_potential_A": [[-3.25, 5.18, 6.75], [-10.63, -1.52, 6.73], [-1.5, 0.62, 6.98], [-3.42, 0.49, 7.51], [-11.66, -2.58, 7.74], [-5.4, 1.03, 7.54], [-3.08, 2.73, 7.51], [-0.13, -0.05, 7.83], [-5.05, 3.04, 8.09], [-10.31, -3.58, 8.42], [-8.13, -1.59, 8.71], [-12.11, -1.48, 9.08], [-3.16, 0.33, 9.55], [-0.47, 0.43, 9.69], [-4.89, 2.36, 10.0], [-10.11, -4.29, 10.43], [-8.48, -1.02, 10.48], [-2.19, 2.74, 10.62], [-9.84, -2.17, 10.76], [-3.53, 1.6, 10.9], [-11.86, -1.76, 11.03], [-3.96, 4.8, 11.39], [-4.9, 0.16, 11.66], [-2.19, 0.26, 11.82], [-9.87, -4.53, 12.48], [-3.97, 2.17, 12.67], [-11.65, -2.47, 12.93], [-3.73, 4.07, 13.38], [-5.32, 0.71, 13.42], [-8.93, -2.1, 13.55], [-3.49, 6.17, 13.68], [-10.29, -3.24, 13.81], [-8.69, -0.0, 13.85], [-10.7, -0.05, 14.3], [-1.71, 1.89, 14.56], [-5.74, 2.01, 14.75], [-3.48, 3.8, 15.39], [-10.71, -2.67, 15.58], [-8.46, -0.73, 15.84], [-10.47, -0.78, 16.29], [-2.13, 2.46, 16.33], [-12.47, -0.35, 16.46], [-3.49, 1.32, 16.59], [-3.9, 5.1, 16.72], [-5.5, 1.74, 16.76], [-10.7, -4.9, 17.21], [-8.45, -2.95, 17.47], [-2.55, 3.75, 17.66], [-10.22, -1.04, 18.3], [-7.52, -0.93, 18.49], [-5.27, 1.02, 18.75], [-0.53, 0.97, 19.2], [-8.87, -2.39, 19.24], [-2.54, 1.39, 19.37], [-10.23, -3.53, 19.5], [-3.9, 0.25, 19.63], [-2.31, 3.49, 19.67], [-4.31, 3.44, 20.12], [-12.0, -1.21, 20.38], [-9.29, -1.09, 20.57], [-10.2, -5.89, 21.2], [-4.31, 0.81, 21.37], [-2.07, 2.77, 21.62], [-4.08, 2.72, 22.11], [-12.44, -0.64, 22.18], [-9.3, -3.47, 22.28], [-3.86, 4.8, 22.41], [-10.68, -4.6, 22.55], [-9.05, -1.37, 22.65], [-11.06, -1.4, 23.04], [-2.05, 0.56, 23.27], [-6.07, 0.62, 23.49], [-3.83, 2.49, 24.06], [-11.04, -4.02, 24.29], [-8.85, -2.07, 24.63], [-10.92, -2.12, 25.02], [-2.44, 1.07, 25.14], [-2.94, 4.82, 25.34], [-10.55, -0.06, 25.43], [-4.36, 3.56, 25.46], [-5.81, 0.34, 25.71], [-1.05, 0.37, 25.93], [-5.43, 2.29, 26.19], [-2.83, 2.36, 26.33], [-6.44, -1.41, 6.75], [-3.89, -1.52, 6.73], [-8.24, 0.62, 6.98], [-10.16, 0.49, 7.51], [-4.92, -2.58, 7.74], [-8.59, -5.56, 7.54], [-6.28, -3.86, 7.51], [-6.87, -0.05, 7.83], [-8.25, -3.55, 8.09], [-7.12, 3.01, 8.42], [-4.94, 5.0, 8.71], [-5.37, -1.48, 9.08], [-9.9, 0.33, 9.55], [-7.21, 0.43, 9.69], [-8.08, -4.24, 10.0], [-6.92, 2.3, 10.43], [-1.74, -1.02, 10.48], [-8.93, 2.74, 10.62], [-6.65, 4.42, 10.76], [-10.27, 1.6, 10.9], [-5.12, -1.76, 11.03], [-7.15, -1.79, 11.39], [-11.64, 0.16, 11.66], [-8.93, 0.26, 11.82], [-6.67, 2.06, 12.48], [-7.16, -4.42, 12.67], [-4.91, -2.47, 12.93], [-6.92, -2.52, 13.38], [-12.06, 0.71, 13.42], [-5.73, 4.49, 13.55], [-6.68, -0.43, 13.68], [-7.1, 3.35, 13.81], [-1.95, -0.0, 13.85], [-3.96, -0.05, 14.3], [-8.45, 1.89, 14.56], [-8.94, -4.58, 14.75], [-6.67, -2.79, 15.39], [-7.52, 3.92, 15.58], [-1.72, -0.73, 15.84], [-3.73, -0.78, 16.29], [-8.87, 2.46, 16.33], [-5.73, -0.35, 16.46], [-10.23, 1.32, 16.59], [-7.1, -1.49, 16.72], [-8.69, -4.85, 16.76], [-7.51, 1.69, 17.21], [-5.25, 3.64, 17.47], [-5.74, -2.84, 17.66], [-3.48, -1.04, 18.3], [-4.32, 5.66, 18.49], [-8.46, -5.57, 18.75], [-7.27, 0.97, 19.2], [-5.68, 4.2, 19.24], [-9.28, 1.39, 19.37], [-7.04, 3.06, 19.5], [-10.64, 0.25, 19.63], [-5.5, -3.1, 19.67], [-7.51, -3.15, 20.12], [-5.25, -1.21, 20.38], [-2.55, -1.09, 20.57], [-7.02, 0.7, 21.21], [-11.05, 0.81, 21.37], [-8.81, 2.76, 21.62], [-7.29, -3.87, 22.05], [-5.7, -0.64, 22.17], [-6.1, 3.12, 22.29], [-7.04, -1.79, 22.41], [-7.48, 1.99, 22.55], [-2.3, -1.36, 22.66], [-4.33, -1.41, 23.03], [-8.76, 0.54, 23.3], [-9.26, -5.96, 23.49], [-7.04, -4.11, 23.99], [-7.86, 2.56, 24.3], [-5.68, 4.5, 24.64], [-4.17, -2.11, 24.98], [-9.12, 1.03, 25.16], [-6.12, -1.8, 25.49], [-3.81, -0.09, 25.42], [-7.53, -3.07, 25.36], [-12.55, 0.32, 25.71], [-7.78, 0.32, 25.99], [-8.54, -4.23, 26.27], [-9.53, 2.37, 26.29], [-0.94, 0.82, 45.11], [-3.48, -0.17, 44.63], [-2.91, 4.67, 44.37], [-5.99, 3.49, 44.14], [-11.07, -1.68, 43.52], [-1.84, 0.02, 43.55], [-11.12, -3.57, 42.92], [-4.31, 1.83, 42.7], [-0.15, 0.26, 42.53], [-2.75, -0.79, 41.99], [-3.54, 4.29, 41.45], [-11.0, -0.12, 40.82], [-1.89, 1.65, 40.65], [-10.03, -2.78, 40.28], [-10.03, -4.71, 39.83], [-4.35, 3.51, 39.82], [-0.08, -0.03, 39.37], [-3.28, -1.2, 39.02], [-2.66, 3.9, 38.87], [-5.15, 2.71, 38.2], [-2.57, 1.31, 37.86], [-10.03, -3.19, 37.19], [-4.47, 5.24, 37.05], [-9.05, -5.82, 36.7], [-12.6, -1.14, 36.26], [-3.36, 0.49, 36.26], [-2.63, 3.53, 35.82], [-10.8, -0.92, 35.46], [-1.67, 0.88, 35.31], [-9.13, -3.61, 34.64], [-5.13, 4.88, 34.31], [-12.59, 0.38, 33.64], [-3.48, 2.21, 33.49], [-11.61, -2.25, 33.15], [-1.74, 2.46, 32.54], [-5.96, 4.14, 32.68], [-1.8, 0.6, 31.81], [-9.92, -3.85, 31.66], [-4.28, 4.57, 31.68], [-11.62, -0.08, 31.07], [-4.45, 1.98, 30.93], [-11.36, -2.38, 29.6], [-2.34, -1.3, 29.36], [-9.82, -5.22, 29.32], [-0.65, -0.4, 28.79], [-9.64, -2.15, 28.68], [-4.5, 4.32, 27.38], [-12.34, -0.2, 27.66], [-2.99, 1.4, 28.86], [-10.68, -2.59, 27.0], [-5.91, -2.47, 45.11], [-8.45, -3.46, 44.63], [-7.88, 1.38, 44.37], [-10.96, 0.19, 44.14], [-6.1, 1.61, 43.52], [-6.8, -3.27, 43.55], [-6.16, -0.27, 42.92], [-9.28, -1.47, 42.7], [-5.12, -3.04, 42.53], [-7.72, -4.09, 41.99], [-8.51, 0.99, 41.45], [-6.04, 3.17, 40.82], [-6.86, -1.64, 40.65], [-5.06, 0.51, 40.28], [-5.07, -1.41, 39.83], [-9.32, 0.22, 39.82], [-5.05, -3.33, 39.37], [-8.24, -4.49, 39.02], [-7.63, 0.61, 38.87], [-10.12, -0.58, 38.2], [-7.54, -1.98, 37.86], [-5.07, 0.11, 37.19], [-9.44, 1.94, 37.05], [-4.09, -2.52, 36.7], [-7.63, 2.15, 36.26], [-8.33, -2.8, 36.26], [-7.6, 0.24, 35.82], [-5.83, 2.37, 35.46], [-6.63, -2.41, 35.31], [-4.16, -0.31, 34.64], [-10.09, 1.58, 34.31], [-7.62, 3.68, 33.64], [-8.44, -1.08, 33.49], [-6.64, 1.04, 33.15], [-6.63, -0.88, 32.72], [-10.88, 0.75, 32.7], [-6.63, -2.81, 32.29], [-4.81, -0.61, 31.92], [-9.18, 1.04, 31.7], [-6.84, 3.4, 31.07], [-8.74, -1.62, 30.32], [-6.71, 0.73, 29.98], [-7.41, -4.05, 29.92], [-5.67, -1.92, 29.69], [-9.14, 2.76, 29.16], [-4.89, 1.02, 29.29], [-9.18, 0.83, 28.7], [-7.37, 3.03, 28.3], [-7.91, -1.97, 27.6], [-5.46, -0.12, 27.68]], "relaxed_positions_A": [[-3.25, 5.18, 6.75], [-10.63, -1.52, 6.73], [-1.5, 0.62, 6.98], [-3.42, 0.49, 7.51], [-11.66, -2.58, 7.74], [-5.4, 1.03, 7.54], [-3.08, 2.73, 7.51], [-0.13, -0.05, 7.83], [-5.05, 3.04, 8.09], [-10.31, -3.58, 8.42], [-8.13, -1.59, 8.71], [-12.11, -1.48, 9.08], [-3.16, 0.33, 9.55], [-0.47, 0.43, 9.69], [-4.89, 2.36, 10.0], [-10.11, -4.29, 10.43], [-8.48, -1.02, 10.48], [-2.19, 2.74, 10.62], [-9.84, -2.17, 10.76], [-3.53, 1.6, 10.9], [-11.86, -1.76, 11.03], [-3.96, 4.8, 11.39], [-4.9, 0.16, 11.66], [-2.19, 0.26, 11.82], [-9.87, -4.53, 12.48], [-3.97, 2.17, 12.67], [-11.65, -2.47, 12.93], [-3.73, 4.07, 13.38], [-5.32, 0.71, 13.42], [-8.93, -2.1, 13.55], [-3.49, 6.17, 13.68], [-10.29, -3.24, 13.81], [-8.69, -0.0, 13.85], [-10.7, -0.05, 14.3], [-1.71, 1.89, 14.56], [-5.74, 2.01, 14.75], [-3.48, 3.8, 15.39], [-10.71, -2.67, 15.58], [-8.46, -0.73, 15.84], [-10.47, -0.78, 16.29], [-2.13, 2.46, 16.33], [-12.47, -0.35, 16.46], [-3.49, 1.32, 16.59], [-3.9, 5.1, 16.72], [-5.5, 1.74, 16.76], [-10.7, -4.9, 17.21], [-8.45, -2.95, 17.47], [-2.55, 3.75, 17.66], [-10.22, -1.04, 18.3], [-7.52, -0.93, 18.49], [-5.27, 1.02, 18.75], [-0.53, 0.97, 19.2], [-8.87, -2.39, 19.24], [-2.54, 1.39, 19.37], [-10.23, -3.53, 19.5], [-3.9, 0.25, 19.63], [-2.31, 3.49, 19.67], [-4.31, 3.44, 20.12], [-12.0, -1.21, 20.38], [-9.29, -1.09, 20.57], [-10.21, -5.9, 21.22], [-4.32, 0.81, 21.39], [-2.06, 2.76, 21.66], [-4.1, 2.72, 22.02], [-12.41, -0.64, 22.17], [-9.29, -3.47, 22.29], [-3.84, 4.81, 22.43], [-10.66, -4.61, 22.55], [-9.05, -1.36, 22.61], [-11.06, -1.42, 23.06], [-2.01, 0.52, 23.31], [-6.06, 0.62, 23.51], [-3.85, 2.44, 23.97], [-11.02, -4.05, 24.32], [-8.83, -2.08, 24.64], [-10.91, -2.11, 25.02], [-2.36, 1.04, 25.15], [-2.98, 4.82, 25.47], [-10.55, -0.06, 25.48], [-4.3, 3.52, 25.33], [-5.8, 0.42, 25.6], [-1.01, 0.34, 26.03], [-5.33, 2.43, 26.33], [-2.79, 2.38, 26.26], [-6.44, -1.41, 6.75], [-3.89, -1.52, 6.73], [-8.24, 0.62, 6.98], [-10.16, 0.49, 7.51], [-4.92, -2.58, 7.74], [-8.59, -5.56, 7.54], [-6.28, -3.86, 7.51], [-6.87, -0.05, 7.83], [-8.25, -3.55, 8.09], [-7.12, 3.01, 8.42], [-4.94, 5.0, 8.71], [-5.37, -1.48, 9.08], [-9.9, 0.33, 9.55], [-7.21, 0.43, 9.69], [-8.08, -4.24, 10.0], [-6.92, 2.3, 10.43], [-1.74, -1.02, 10.48], [-8.93, 2.74, 10.62], [-6.65, 4.42, 10.76], [-10.27, 1.6, 10.9], [-5.12, -1.76, 11.03], [-7.15, -1.79, 11.39], [-11.64, 0.16, 11.66], [-8.93, 0.26, 11.82], [-6.67, 2.06, 12.48], [-7.16, -4.42, 12.67], [-4.91, -2.47, 12.93], [-6.92, -2.52, 13.38], [-12.06, 0.71, 13.42], [-5.73, 4.49, 13.55], [-6.68, -0.43, 13.68], [-7.1, 3.35, 13.81], [-1.95, -0.0, 13.85], [-3.96, -0.05, 14.3], [-8.45, 1.89, 14.56], [-8.94, -4.58, 14.75], [-6.67, -2.79, 15.39], [-7.52, 3.92, 15.58], [-1.72, -0.73, 15.84], [-3.73, -0.78, 16.29], [-8.87, 2.46, 16.33], [-5.73, -0.35, 16.46], [-10.23, 1.32, 16.59], [-7.1, -1.49, 16.72], [-8.69, -4.85, 16.76], [-7.51, 1.69, 17.21], [-5.25, 3.64, 17.47], [-5.74, -2.84, 17.66], [-3.48, -1.04, 18.3], [-4.32, 5.66, 18.49], [-8.46, -5.57, 18.75], [-7.27, 0.97, 19.2], [-5.68, 4.2, 19.24], [-9.28, 1.39, 19.37], [-7.04, 3.06, 19.5], [-10.64, 0.25, 19.63], [-5.5, -3.1, 19.67], [-7.51, -3.15, 20.12], [-5.25, -1.21, 20.38], [-2.55, -1.09, 20.57], [-7.02, 0.69, 21.22], [-11.05, 0.8, 21.4], [-8.81, 2.75, 21.66], [-7.29, -3.88, 22.03], [-5.68, -0.64, 22.16], [-6.11, 3.12, 22.29], [-7.03, -1.78, 22.43], [-7.47, 1.98, 22.55], [-2.3, -1.36, 22.61], [-4.32, -1.42, 23.03], [-8.76, 0.52, 23.33], [-9.25, -5.96, 23.51], [-7.04, -4.14, 23.99], [-7.84, 2.54, 24.32], [-5.66, 4.5, 24.63], [-4.17, -2.1, 24.95], [-9.1, 1.03, 25.16], [-6.12, -1.79, 25.52], [-3.79, -0.07, 25.43], [-7.49, -3.06, 25.34], [-12.53, 0.43, 25.6], [-7.75, 0.33, 26.01], [-8.49, -4.15, 26.36], [-9.5, 2.38, 26.3], [-0.97, 0.93, 45.07], [-3.51, -0.06, 44.6], [-2.94, 4.78, 44.33], [-6.02, 3.59, 44.1], [-11.09, -1.58, 43.49], [-1.86, 0.13, 43.52], [-11.15, -3.46, 42.89], [-4.34, 1.93, 42.66], [-0.18, 0.36, 42.5], [-2.78, -0.69, 41.96], [-3.57, 4.39, 41.42], [-11.03, -0.02, 40.78], [-1.92, 1.76, 40.61], [-10.05, -2.68, 40.25], [-10.06, -4.6, 39.8], [-4.38, 3.62, 39.79], [-0.11, 0.07, 39.34], [-3.3, -1.09, 38.98], [-2.69, 4.01, 38.84], [-5.18, 2.82, 38.17], [-2.6, 1.41, 37.83], [-10.06, -3.08, 37.16], [-4.5, 5.34, 37.01], [-9.08, -5.72, 36.67], [-12.63, -1.04, 36.22], [-3.39, 0.6, 36.22], [-2.66, 3.64, 35.79], [-10.83, -0.82, 35.43], [-1.69, 0.98, 35.28], [-9.15, -3.5, 34.61], [-5.15, 4.98, 34.28], [-12.62, 0.49, 33.6], [-3.51, 2.32, 33.46], [-11.64, -2.15, 33.12], [-1.72, 2.54, 32.65], [-5.97, 4.21, 32.66], [-1.75, 0.64, 32.18], [-9.87, -3.84, 31.86], [-4.28, 4.6, 31.73], [-11.65, 0.02, 31.06], [-4.44, 2.08, 30.83], [-11.48, -2.41, 29.68], [-2.3, -0.8, 29.82], [-10.44, -5.23, 29.63], [-0.65, -0.43, 28.86], [-9.78, -2.09, 28.76], [-4.37, 4.36, 28.06], [-12.43, -0.1, 27.85], [-3.18, 1.41, 28.62], [-10.7, -2.57, 27.04], [-5.94, -2.37, 45.07], [-8.48, -3.36, 44.6], [-7.9, 1.48, 44.33], [-10.99, 0.3, 44.1], [-6.13, 1.72, 43.49], [-6.83, -3.17, 43.52], [-6.18, -0.17, 42.89], [-9.31, -1.36, 42.66], [-5.15, -2.93, 42.5], [-7.74, -3.98, 41.96], [-8.53, 1.1, 41.42], [-6.06, 3.28, 40.78], [-6.89, -1.54, 40.61], [-5.09, 0.62, 40.25], [-5.09, -1.31, 39.8], [-9.34, 0.32, 39.79], [-5.07, -3.23, 39.34], [-8.27, -4.39, 38.98], [-7.65, 0.71, 38.84], [-10.15, -0.48, 38.17], [-7.56, -1.88, 37.83], [-5.09, 0.21, 37.16], [-9.46, 2.05, 37.01], [-4.12, -2.42, 36.67], [-7.66, 2.26, 36.22], [-8.36, -2.7, 36.22], [-7.63, 0.34, 35.79], [-5.86, 2.48, 35.43], [-6.66, -2.31, 35.28], [-4.19, -0.21, 34.61], [-10.12, 1.69, 34.28], [-7.65, 3.78, 33.6], [-8.47, -0.98, 33.46], [-6.67, 1.15, 33.12], [-6.67, -0.77, 32.69], [-10.91, 0.85, 32.68], [-6.66, -2.68, 32.29], [-4.87, -0.55, 31.91], [-9.23, 1.16, 31.71], [-6.8, 3.49, 31.04], [-8.97, -1.55, 30.43], [-6.77, 0.84, 30.02], [-7.53, -4.0, 29.92], [-5.77, -1.88, 29.68], [-9.28, 2.83, 29.11], [-4.99, 1.09, 29.24], [-9.33, 0.92, 28.67], [-7.53, 3.11, 28.28], [-8.06, -1.77, 27.84], [-5.48, -0.04, 27.65]], "largest_force_eV_per_A": 0.079}, "run_times": ["structure search with the learned potential PET-MAD and D3 (268 atoms): 1,532 s on 16 vCPUs (AMD EPYC).", "r²SCAN+rVV10 potentials and edges of a bulk crystal in our DFT code, 2 runs (10 to 12 atoms): 5 to 11 s each on 16 vCPUs (AMD EPYC).", "HSE06 band edges of a bulk crystal in our DFT code, 2 runs (10 to 12 atoms): 10 to 13 s each on 16 vCPUs (AMD EPYC).", "r²SCAN+rVV10 relaxation of a slab in our DFT code, 3 runs (100 to 268 atoms): 138 to 3,437 s each on 16 vCPUs (AMD EPYC, Intel Xeon).", "r²SCAN+rVV10 single point of a slab in our DFT code, 3 runs (100 to 268 atoms): 59 to 415 s each on 16 vCPUs (Intel Xeon)."]}